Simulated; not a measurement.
{"reaction": "TiI4 + Si2H6 → TiHI3 + SiH3SiH2I", "what": "Exchange of ligands in the gas: I on Ti changes places with H on the Si of Si2H6.", "about": "One reaction of two uncharged molecules in the gas. The first is a precursor for atomic layer or chemical vapour deposition, a fragment of one or the product of its earlier exchanges, and the other a co-reactant, etchant, by-product or radical that it may meet. Such reactions run where doses overlap, and are only analogues of those on a surface. The reaction was listed by rule, so the same pair may react faster in another way, and its molecules may never have been made. Each is taken as a monomer, though some, such as BH3 and many of Al's, dimerise. Formulas show which atoms are joined, and no multiple bonds.", "method": {"program": "PySCF 2.15.1, in Gaussian basis sets with density fitting. Elements beyond Kr have scalar-relativistic core potentials, and lighter ones no relativity.", "search": "The learned potential OrbMol-v2 searched each molecule's shapes, conformers and spins. It sought the path from random guesses with the bonds half made, and by drawing the free molecules together, and followed each saddle down on both sides. Isomers of one complex are taken to interconvert freely.", "structures": "The lowest few forms of each molecule and the lowest path's saddles were relaxed in ωB97X-D3(BJ), in def2-TZVP with def2-SVP on C and H. So were that path's intermediates, and the reactants' complex and the deepest one where the potential binds them by over 34 kJ/mol, in one whole spin. That functional also gave the harmonic vibrations (by finite differences), the dipoles, the Mayer bond orders and the Hirshfeld charges, whose free atoms are spherical, spin-restricted Hartree–Fock ones.", "energies": "Single points on those structures in def2-TZVPD, with no counterpoise correction. ωB97M-V is the main method, and each molecule has the spin that is lowest in it. Open shells are unrestricted, and so is a singlet saddle, pair's complex or molecule with a partly filled d shell, where ωB97X-D3(BJ) finds that lower. Those states were tested for stability only in that functional, from which the others start. The d⁰ molecules of Cr, Ru and Os were tested too, unless a doubt says otherwise, but are taken as open shells only where all four functionals prefer that by 8 kJ/mol or more, since exact exchange favours it. Other singlet molecules are restricted and untested. r²SCAN has no exact exchange, and usually puts barriers too low. Spin–orbit coupling is left out, but for the levels of free O, OH and halogen atoms, which are from separate first-order PBE0 runs in our DFT code.", "CCSD(T)": "On restricted Hartree–Fock orbitals with a frozen core, in def2-TZVPP, plus MP2's change on going to def2-QZVPP. It isn't extrapolated to a complete basis. Transition metals' outer s and p shells, and the d shells of Ga to Br and In to I, are correlated in these valence bases with no counterpoise correction, which overbinds their saddles and complexes (by up to 26 kJ/mol, or 39%, in a few tests in MP2).", "thermal_terms": "Ideal gases at 1 bar, of rigid rotors with unscaled harmonic vibrations, each in one conformer. The entropy of modes under about 100 cm⁻¹ is damped by Grimme's formula. All the methods share these terms.", "rates": "Transition-state theory from the free reactants over each saddle, with Eckart's tunnelling. That is in series with their meeting, as hard spheres 5 Å across, and with the products' parting, by detailed balance with such a meeting (or for a single product, with its falling apart at kT/h). They're forward rates, in the limit of high pressure, with any complex in a steady state. An error of 10 kJ/mol changes one eightfold at 300 °C. The shared entropies' error can be tenfold too, and isn't in the spread."}, "known_errors": ["Against measurements on small molecules, ωB97M-V missed three of our five marks. Its reaction enthalpies are off by 7 kJ/mol on average (8%) in 27 cases with no transition metal, which passed, and by 20 (24%) in 14 with one, which missed. Its 16 rates of abstraction are off threefold on average, which passed. Its 12 other rates are off twentyfold, and their changes between like cases by 106%, which missed. The worst are its only two of transition metals: Ti(NMe2)4 with NH3 is ten million times too slow, for no known reason, and Fe(CO)4 with H2, which changes spin, 20,000 times too fast. Its 20 activation energies are off by 7 kJ/mol (42%), which missed. In that order CCSD(T), which lacks that Ti case, is off by 6%, 16%, elevenfold, eightfold and 21%. Four more cases have no calculated rate. Nearly all the rates are of silanes and germanes, and none is of Mo, W, Ru, Rh or Ir, nor of an exchange between centres, a silylation, an addition to an oxo or a transfer of O.", "In 47 random cases with a rate, most of them small, a separate search from other random starts gave one over ten times higher in 1 (2%), by 300,000 times, and over ten times lower in 2.", "DFT refines only the potential's lowest saddle for a stage, unless that fails. "], "molecules": {"TiI4": {"spin": "singlet", "reacting_bonds": ["Ti–I 2.49 Å, order 1.33"], "dipole_D": 0.0, "symmetry_number": 12}, "Si2H6": {"spin": "singlet", "reacting_bonds": ["Si–H 1.49 Å, order 0.95"], "charges_e": ["Si +0.20"], "dipole_D": 0.0, "symmetry_number": 6}, "TiHI3": {"spin": "singlet", "reacting_bonds": ["Ti–H 1.65 Å, order 0.97"], "dipole_D": 0.35, "symmetry_number": 3}, "SiH3SiH2I": {"spin": "singlet", "reacting_bonds": ["Si–I 2.43 Å, order 1.12"], "charges_e": ["Si +0.19"], "dipole_D": 1.35, "symmetry_number": 1}}, "reaction_enthalpy_at_298_K_kJ_mol": {"ωB97M-V": 76.4, "PBE0-D3(BJ)": 93.3, "r²SCAN-D4": 102.3, "CCSD(T)": 101.3, "range": "25.9 kJ/mol, 28% of their mean size", "signs": "agree"}, "of_which_zero_point_kJ_mol": -2.2, "reaction_entropy_at_298_K_J_mol_K": 40.7, "ωB97M-V_reaction_free_energy_at_1_bar_kJ_mol": {"100 °C": 60.9, "200 °C": 56.2, "300 °C": 51.4, "400 °C": 46.5}, "paths": [{"whole_spin": "singlet", "tries": 192, "path": "The lowest found. A lower one may exist.", "stages": [{"saddle_between": "the reactants' complex and the products' complex, by descents in DFT", "imaginary_mode_cm-1": "201i", "enthalpy_over_the_free_reactants_at_298_K_kJ_mol": {"ωB97M-V": 104.2, "PBE0-D3(BJ)": 84.3, "r²SCAN-D4": 107.3, "CCSD(T)": 104.0, "range": "23.0 kJ/mol, 23% of their mean size", "signs": "agree"}, "of_which_zero_point_kJ_mol": 6.3, "entropy_at_298_K_J_mol_K": -161.1, "parting": ["Ti–I 2.77 Å, order 0.70", "Si–H 1.66 Å, order 0.45"], "forming": ["Ti–H 1.77 Å, order 0.44", "Si–I 2.67 Å, order 0.64"], "other_bonds_between_the_two": ["Ti–Si 2.63 Å, order 0.45", "Ti–H 2.03 Å, order 0.23"], "charge_on_the_first_reactants_atoms_e": -0.06, "structure_Å": "Ti 0.00 0.00 0.00; I -2.01 -1.48 0.51; I 1.28 -1.41 -1.64; I 1.02 2.36 -1.01; I 1.24 0.15 2.21; Si -1.52 2.14 -0.23; H -1.20 0.74 -1.07; H -1.15 1.33 1.01; H -2.90 1.93 -0.76; Si -1.38 4.34 0.51; H -2.66 4.74 1.18; H -1.15 5.23 -0.66; H -0.25 4.45 1.47"}]}], "rates": {"°C": [100, 200, 300, 400], "log10_rate_constant_cm3_per_molecule_and_s": {"ωB97M-V": [-29.5, -26.3, -24.2, -22.7], "PBE0-D3(BJ)": [-26.7, -24.1, -22.4, -21.1], "r²SCAN-D4": [-29.9, -26.6, -24.4, -22.9], "CCSD(T)": [-29.4, -26.3, -24.1, -22.6], "range": [3.2, 2.5, 2.0, 1.8]}, "ωB97M-V_log10_chance_per_collision": [-19.9, -16.8, -14.7, -13.3], "ωB97M-V_limited_at_300_°C_by": "a saddle", "ωB97M-V_tunnelling_factor_at_the_highest_saddle": [1.0, 1.0, 1.0, 1.0]}, "notes_on_the_results": {"doubts": ["TiI4 didn't converge in PW6B95-D3(BJ)."]}, "run_times": ["search over shapes, conformers and spins, with the learned potential OrbMol-v2, 4 runs (5 to 8 atoms): 12 to 17 s each on 4 vCPUs (AMD EPYC, Intel Xeon).", "ωB97X-D3(BJ) relaxations and vibrations, and single points in four functionals, in PySCF, 2 runs (5 atoms): 229 to 1,523 s each on 8 vCPUs (AMD EPYC, Intel Xeon).", "ωB97X-D3(BJ) relaxations and vibrations, and single points in four functionals, in PySCF, 2 runs (8 atoms): 60 to 202 s each on 4 vCPUs (AMD EPYC).", "search for a reaction's path, with the learned potential OrbMol-v2, 2 runs (13 atoms): 268 to 386 s each on 16 vCPUs (AMD EPYC).", "ωB97X-D3(BJ) saddle search and vibrations, and single points in four functionals, in PySCF (13 atoms): 4,861 s on 16 vCPUs (AMD EPYC).", "CCSD(T) in a triple-zeta basis, and MP2 in that and a quadruple-zeta one, in PySCF (13 atoms): 12,258 s on 32 vCPUs (AMD EPYC).", "CCSD(T) in a triple-zeta basis, and MP2 in that and a quadruple-zeta one, in PySCF, 2 runs (5 atoms): 695 to 2,501 s each on 16 vCPUs (AMD EPYC, Intel Xeon).", "CCSD(T) in a triple-zeta basis, and MP2 in that and a quadruple-zeta one, in PySCF (8 atoms): 59 s on 4 vCPUs (AMD EPYC).", "CCSD(T) in a triple-zeta basis, and MP2 in that and a quadruple-zeta one, in PySCF (8 atoms): 237 s on 8 vCPUs (AMD EPYC)."]}